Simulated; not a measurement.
{"material": "R-3m SrSn₂As₂(0001) on Pnma SrTa₂O₆(101)", "family": "metals on semiconductors and insulators", "design": {"substrate": "SrTa2O6", "film": "SrSn2As2", "fit": 1}, "method": "One abrupt interface between two stoichiometric slabs in vacuum, at 0 K, with the film strained to the substrate. Indices are on the axes of each space group's standard setting. Each crystal was relaxed beforehand in r²SCAN+rVV10 in VASP. The learned potential PET-MAD ranked its faces and endings, and with D3 chose the arrangement, and but for magnetic metals and some other magnets set the film's thinning and inner displacements and each slab's far face, which DFT holds as they are. r²SCAN+rVV10 in our DFT code (PAW, 480 eV, dipole correction) relaxed up to 6 Å on each side of the interface, and the same atoms of each slab alone, for up to three pairs of endings. The values are those of the pair with the highest work of separation less the cost of its two cuts, which is the potential's less what the bare slabs gain in DFT. Band edges are those of the unstrained bulk crystals in HSE06, plus any spin–orbit shift from r²SCAN in VASP, lined up by the atoms' potentials in each slab's middle, and followed to the interface along any field there.", "check_against_measurements": {"summary": "The barriers were compared with published measurements on 249 pairs, whatever face was measured and with a pair's two barriers related by its measured gap, and were 0.45 eV off for electrons and 0.53 for holes (root mean square), with the largest misses on wide gaps. Their differences between two substrates under one metal beat predicting none, though for electrons only narrowly without the gaps of over 5 eV, but those between two metals on one substrate didn't: they were 0.44 eV off against 0.38, though 70% of those measured at 0.2 eV or more had the right sign. The works were compared with those of 62 pairs, mostly from liquid drops on ceramics or glass and then raised by 28% (the median by which the solid metals' calculated surface energies exceed their liquids' measured surface tensions), and were 0.76 J/m² too high on average, most of all on nitrides, SiC and diamond, and their differences were worse than predicting none (1.04 against 0.54 J/m²). The dipole is unchecked. Where two metals' barriers were calculated to differ by 0.65 eV or more, the measured difference was typically a third of that, so a ranking of metals is the calculation's, and may not hold in real contacts. The 25 electron barriers that were calculated at 0.6 eV or less, with 1.5 eV or more for holes, were 0.5 eV too low on average. About a fifth of the library was added after this comparison: most of its magnets, ordered alloys and semimetals, every crystal of over 24 atoms, and those with Pr, Nd or a noble gas. Eleven electron barriers with those metals, seven of them Cr's, were then 0.77 eV off, or 0.43 without Cr on BN, which was 2.2 eV too low. Three more were stopped unfinished.", "properties": {"electron barrier": {"bar": "missed, with an error in a change of substrate of 0.63 eV, against a bar of 0.40 and 1.31 for predicting no change", "least_change_taken_as_resolved": "0.65 eV"}, "hole barrier": {"bar": "missed, with an error in a change of substrate of 0.80 eV, against a bar of 0.40 and 1.71 for predicting no change", "least_change_taken_as_resolved": "0.8 eV"}}, "failed": {"a barrier's change between two metals on one substrate": "an error of 0.44 eV, against a bar of 0.40 and 0.38 for predicting no change", "work of separation": "an error in a change of 1.04 J/m², against a bar of 0.45 and 0.54 for predicting no change"}}, "known_limit": "Against measurements of liquid metals on crystals with a gap, this method's works of separation did worse than predicting no change. They are those of ideal, clean faces, and can be many times the measured ones, above all on diamond, SiC and nitrides.", "warnings": ["Only those faces of SrTa₂O₆ that have small cells were tried, so it may have one of lower energy.", "Nothing tests how far the two crystals would react in time, or whether this interface could be grown. Other faces, endings or oxygen contents can give very different values."], "caution": "Some of these results are doubtful; see the notes after them.", "substrate": {"formula": "SrTa2O6", "space_group": "Pnma", "lattice_lengths_A": [11.004, 7.622, 5.608], "face": "(101)", "cells_in_the_ending": 1, "outer_planes_before_relaxing": "Sr, SrO₂ at 0.4 Å, O₃ at 1.2 Å, Ta₂O₅ at 1.6 Å (the cut goes through a plane of Sr₂, and leaves it partly filled, with Sr)", "on_the_relaxed_bare_face": "each element's outermost atom lies at a depth of 0.0 Å for Sr, 0.0 Å for O and 1.3 Å for Ta", "hse06_gap_eV": 4.8, "r2scan_rvv10_gap_without_spin_orbit_coupling_eV": 3.81, "spin_orbit_coupling_included": true, "bare_ionisation_energy_eV": 6.29, "bare_electron_affinity_eV": 1.49}, "film": {"formula": "SrSn2As2", "space_group": "R-3m", "lattice_lengths_A": [4.23, 4.23, 26.685], "face": "(0001)", "cells_in_the_ending": 1, "outer_planes_before_relaxing": "Sn, As at 1.4 Å", "on_the_relaxed_bare_face": "each element's outermost atom lies at a depth of 0.0 Å for Sn, 1.4 Å for As and 3.3 Å for Sr", "note": "The lattice lengths are the unstrained crystal's, and the bare levels the strained film's.", "bare_work_function_eV": 3.83}, "fit": "6 cells of SrSn₂As₂(0001) on 1 of SrTa₂O₆(101), with [10-10] along [010], in 94.1 Å² and 204 atoms; the film is strained by +4.0% and −2.7% in the plane and −0.5% along its normal", "values": {"electron_barrier_eV": 0.94, "hole_barrier_eV": 3.86, "work_of_separation_J_per_m2": 0.41, "shortest_distance_across_A": 2.21, "interface_dipole_eV": 1.4}, "standard_errors": {"electron_barrier_eV": 0.16, "hole_barrier_eV": 0.16, "interface_dipole_eV": 0.16}, "definitions": {"electron_barrier_eV": "The substrate's conduction edge less the Fermi level.", "hole_barrier_eV": "The Fermi level less the substrate's valence edge.", "work_of_separation_J_per_m2": "The energy to part the interface into two relaxed slabs, with the film still strained.", "shortest_distance_across_A": "The shortest distance between an atom of the substrate and one of the film.", "interface_dipole_eV": "How far joining raises the film's levels against the substrate's, from where a common vacuum level puts them.", "standard_errors": "Rough allowances for tied endings, a field in a slab, charge in r²SCAN's bands or a semimetal's gap on the k-mesh. They aren't statistical, and leave out the method's own error."}, "search": ["the learned potential PET-MAD, with D3's dispersion, relaxed 32 placings of 3 pairs of endings, and has a work of separation of 0.45 J/m² for this one", "SrTa₂O₆ ends, before relaxing and in one cell of its face, in Sr, SrO₂ at 0.4 Å, O₃ at 1.2 Å, Ta₂O₅ at 1.6 Å (the cut goes through a plane of Sr₂, and leaves it partly filled, with Sr)", "SrSn₂As₂ ends, before relaxing and in one cell of its face, in Sn, As at 1.4 Å"], "other_endings": ["in the same DFT with SrTa₂O₆ ending in another arrangement of the same planes, which ranks 0.02 J/m² behind: electron barrier 0.97 eV, hole barrier 3.83 eV, dipole +1.51 eV and work of separation 0.41 J/m², with a bare ionisation energy of 6.16 eV for SrTa₂O₆ and Sn–O nearest across (its joined cell's furthest atom, of Sr, moved 1.37 Å; less sure, for a rearranged joined cell)", "in the same DFT with SrTa₂O₆ ending in O, Sr at 0.4 Å, SrO at 0.7 Å, O₃ at 1.6 Å (the cut goes through a plane of SrO₂, and leaves it partly filled, with O), which ranks 0.09 J/m² behind: electron barrier 0.65 eV, hole barrier 4.16 eV, dipole +1.08 eV and work of separation 0.43 J/m², with a bare ionisation energy of 6.91 eV for SrTa₂O₆ and Sn–O nearest across (its joined cell's furthest atom, of Sn, moved 0.76 Å)"], "bonding": "shortest distance across 2.21 Å (Sn–O, the film's atom first); contacts within 1.17 times their covalent radii and 0.7 Å of both atoms' shortest: Sn–O 1.1 per nm² at 2.21 Å, Sn–Sr 3.2 per nm² at 3.23–3.44 Å, Sn–Ta 1.1 per nm² at 3.50 Å", "structure": {"cell_A": [[7.622, 0.0, 0.0], [0.0, 12.351, 0.0], [0.0, 0.0, 50.4]], "symbols": "Sr O O Sr O O O O O Ta Ta O O O O Ta Ta O O Ta Ta O O O O Ta Ta O O O O O Sr O O Sr Sr O O Sr O O O O O Ta Ta O O O O Ta Ta O O Ta Ta O O O O Ta Ta O O O O O Sr O O Sr Sr O O Sr O O O O O Ta Ta O O O O Ta Ta O O Ta Ta O O O O Ta Ta O O O O O Sr O O Sr Sr O O Sr O O O O O Ta Ta O O O O Ta Ta O O Ta Ta O O O O Ta Ta O O O O O Sr O O Sr Sn As Sr As Sn Sn As Sr As Sn Sn As Sr As Sn Sn As Sr As Sn Sn As Sr As Sn Sn As Sr As Sn Sn As Sr As Sn Sn As Sr As Sn Sn As Sr As Sn Sn As Sr As Sn Sn As Sr As Sn Sn As Sr As Sn", "substrate_atoms": 144, "positions_from_the_learned_potential_A": [[5.71, 1.72, 6.73], [4.14, 5.91, 6.76], [7.29, 5.91, 6.77], [5.72, 7.7, 6.94], [5.72, 10.53, 7.24], [7.39, 3.08, 7.65], [4.03, 3.08, 7.65], [0.14, 8.82, 7.92], [3.68, 8.82, 7.92], [7.57, 10.83, 8.03], [3.86, 10.83, 8.03], [1.91, 4.87, 8.3], [4.11, 0.34, 7.92], [7.32, 0.34, 7.92], [1.91, 10.95, 7.79], [7.6, 4.92, 8.22], [3.84, 4.92, 8.22], [1.91, 1.58, 8.92], [5.72, 5.03, 8.92], [0.08, 1.94, 9.37], [3.73, 1.94, 9.37], [5.72, 8.24, 9.54], [3.51, 6.44, 9.69], [0.3, 6.44, 9.69], [5.72, 1.86, 9.52], [0.05, 8.25, 9.79], [3.77, 8.24, 9.79], [7.38, 10.58, 9.83], [4.05, 10.58, 9.83], [0.23, 3.62, 10.16], [3.58, 3.62, 10.16], [1.91, 8.81, 10.15], [1.91, 11.27, 11.04], [3.48, 0.93, 11.01], [0.33, 0.93, 11.01], [1.91, 5.11, 11.28], [5.72, 4.2, 11.33], [4.15, 8.5, 11.74], [7.28, 8.5, 11.74], [5.72, 10.61, 11.78], [5.72, 0.72, 12.51], [7.36, 5.67, 12.65], [4.08, 5.67, 12.65], [0.26, 11.37, 12.89], [3.55, 11.37, 12.89], [7.59, 1.11, 12.96], [3.84, 1.11, 12.96], [1.91, 7.34, 12.96], [4.19, 2.98, 13.12], [7.24, 2.98, 13.12], [1.91, 1.33, 13.29], [7.59, 7.48, 13.33], [3.84, 7.48, 13.33], [1.91, 4.35, 13.8], [5.72, 7.62, 13.91], [0.03, 4.49, 14.38], [3.78, 4.49, 14.38], [5.72, 10.64, 14.43], [3.43, 8.99, 14.6], [0.38, 8.99, 14.6], [5.72, 4.63, 14.75], [0.03, 10.86, 14.76], [3.78, 10.86, 14.76], [7.36, 0.6, 14.83], [4.08, 0.6, 14.83], [0.26, 6.3, 15.07], [3.55, 6.3, 15.07], [1.91, 11.25, 15.21], [1.91, 1.37, 15.97], [3.43, 3.52, 15.99], [0.38, 3.52, 15.99], [1.91, 7.74, 16.35], [5.72, 6.77, 16.36], [4.19, 10.99, 16.72], [7.24, 10.99, 16.72], [5.72, 0.79, 16.74], [5.72, 3.27, 17.5], [7.36, 8.21, 17.64], [4.08, 8.21, 17.64], [0.26, 1.56, 17.88], [3.55, 1.56, 17.88], [7.59, 3.66, 17.95], [3.84, 3.66, 17.95], [1.91, 9.89, 17.96], [4.19, 5.53, 18.12], [7.24, 5.53, 18.12], [1.91, 3.88, 18.28], [7.59, 10.02, 18.33], [3.84, 10.02, 18.33], [1.91, 6.9, 18.8], [5.72, 10.16, 18.91], [0.03, 7.04, 19.38], [3.78, 7.04, 19.38], [5.72, 0.83, 19.43], [3.43, 11.54, 19.59], [0.38, 11.54, 19.59], [5.72, 7.17, 19.75], [0.03, 1.06, 19.76], [3.78, 1.06, 19.76], [7.36, 3.15, 19.82], [4.08, 3.15, 19.82], [0.26, 8.85, 20.07], [3.55, 8.85, 20.07], [1.91, 1.44, 20.21], [1.92, 3.91, 20.92], [3.47, 6.02, 20.98], [0.35, 6.03, 20.98], [1.9, 10.32, 21.38], [5.71, 9.39, 21.38], [4.16, 1.23, 21.71], [7.27, 1.22, 21.7], [5.72, 3.27, 21.67], [5.72, 5.73, 22.54], [7.37, 10.82, 22.61], [4.05, 10.83, 22.63], [0.26, 3.98, 22.87], [3.6, 3.99, 22.93], [7.57, 6.28, 22.91], [3.86, 6.27, 22.93], [1.9, 0.21, 23.09], [4.13, 8.09, 23.07], [7.28, 8.09, 23.09], [1.91, 6.33, 23.18], [7.54, 0.23, 23.33], [3.87, 0.25, 23.34], [1.89, 9.43, 23.81], [5.71, 0.49, 23.82], [0.02, 9.63, 24.49], [3.77, 9.66, 24.46], [5.76, 3.54, 24.87], [3.5, 1.83, 24.68], [0.34, 1.81, 24.63], [5.69, 9.64, 24.6], [0.09, 3.68, 24.67], [3.81, 3.71, 24.74], [7.47, 5.7, 24.77], [3.97, 5.73, 24.8], [0.25, 11.44, 25.07], [3.53, 11.44, 25.06], [1.91, 3.99, 25.41], [1.89, 6.77, 25.7], [3.39, 8.69, 26.02], [0.36, 8.74, 26.07], [1.91, 0.54, 26.06], [0.36, 10.41, 43.67], [5.46, 10.42, 42.3], [6.76, 0.12, 40.38], [0.45, 10.41, 38.42], [1.7, 0.12, 37.07], [6.83, 0.12, 34.85], [0.47, 10.41, 33.5], [5.59, 10.42, 31.53], [6.87, 0.13, 29.67], [0.55, 10.15, 28.05], [0.36, 2.18, 43.67], [5.46, 2.18, 42.3], [6.76, 4.24, 40.38], [0.45, 2.18, 38.42], [1.7, 4.24, 37.07], [6.83, 4.24, 34.85], [0.47, 2.18, 33.5], [5.52, 2.15, 31.6], [6.68, 4.22, 29.72], [0.35, 2.26, 28.43], [4.17, 0.12, 43.67], [1.65, 0.12, 42.3], [2.95, 2.18, 40.38], [4.26, 0.12, 38.42], [5.51, 2.18, 37.07], [3.02, 2.18, 34.85], [4.28, 0.12, 33.5], [1.78, 0.06, 31.48], [2.98, 2.17, 29.58], [4.52, 0.1, 28.28], [0.36, 6.3, 43.67], [5.46, 6.3, 42.3], [6.76, 8.35, 40.38], [0.45, 6.29, 38.42], [1.7, 8.35, 37.07], [6.83, 8.35, 34.85], [0.47, 6.3, 33.5], [5.55, 6.34, 31.55], [7.07, 8.39, 29.8], [0.3, 6.28, 28.45], [4.17, 4.24, 43.67], [1.65, 4.24, 42.3], [2.95, 6.3, 40.38], [4.26, 4.24, 38.42], [5.51, 6.29, 37.07], [3.02, 6.29, 34.85], [4.28, 4.24, 33.5], [1.76, 4.25, 31.53], [3.03, 6.29, 29.4], [4.22, 4.17, 28.21], [4.17, 8.35, 43.67], [1.65, 8.36, 42.3], [2.95, 10.41, 40.38], [4.26, 8.35, 38.42], [5.51, 10.41, 37.07], [3.02, 10.41, 34.85], [4.28, 8.35, 33.5], [1.9, 8.35, 31.54], [3.19, 10.34, 29.44], [4.5, 8.39, 27.91]], "relaxed_positions_A": [[5.71, 1.72, 6.73], [4.14, 5.91, 6.76], [7.29, 5.91, 6.77], [5.72, 7.7, 6.94], [5.72, 10.53, 7.24], [7.39, 3.08, 7.65], [4.03, 3.08, 7.65], [0.14, 8.82, 7.92], [3.68, 8.82, 7.92], [7.57, 10.83, 8.03], [3.86, 10.83, 8.03], [1.91, 4.87, 8.3], [4.11, 0.34, 7.92], [7.32, 0.34, 7.92], [1.91, 10.95, 7.79], [7.6, 4.92, 8.22], [3.84, 4.92, 8.22], [1.91, 1.58, 8.92], [5.72, 5.03, 8.92], [0.08, 1.94, 9.37], [3.73, 1.94, 9.37], [5.72, 8.24, 9.54], [3.51, 6.44, 9.69], [0.3, 6.44, 9.69], [5.72, 1.86, 9.52], [0.05, 8.25, 9.79], [3.77, 8.24, 9.79], [7.38, 10.58, 9.83], [4.05, 10.58, 9.83], [0.23, 3.62, 10.16], [3.58, 3.62, 10.16], [1.91, 8.81, 10.15], [1.91, 11.27, 11.04], [3.48, 0.93, 11.01], [0.33, 0.93, 11.01], [1.91, 5.11, 11.28], [5.72, 4.2, 11.33], [4.15, 8.5, 11.74], [7.28, 8.5, 11.74], [5.72, 10.61, 11.78], [5.72, 0.72, 12.51], [7.36, 5.67, 12.65], [4.08, 5.67, 12.65], [0.26, 11.37, 12.89], [3.55, 11.37, 12.89], [7.59, 1.11, 12.96], [3.84, 1.11, 12.96], [1.91, 7.34, 12.96], [4.19, 2.98, 13.12], [7.24, 2.98, 13.12], [1.91, 1.33, 13.29], [7.59, 7.48, 13.33], [3.84, 7.48, 13.33], [1.91, 4.35, 13.8], [5.72, 7.62, 13.91], [0.03, 4.49, 14.38], [3.78, 4.49, 14.38], [5.72, 10.64, 14.43], [3.43, 8.99, 14.6], [0.38, 8.99, 14.6], [5.72, 4.63, 14.75], [0.03, 10.86, 14.76], [3.78, 10.86, 14.76], [7.36, 0.6, 14.83], [4.08, 0.6, 14.83], [0.26, 6.3, 15.07], [3.55, 6.3, 15.07], [1.91, 11.25, 15.21], [1.91, 1.37, 15.97], [3.43, 3.52, 15.99], [0.38, 3.52, 15.99], [1.91, 7.74, 16.35], [5.72, 6.77, 16.36], [4.19, 10.99, 16.72], [7.24, 10.99, 16.72], [5.72, 0.79, 16.74], [5.72, 3.27, 17.5], [7.36, 8.21, 17.64], [4.08, 8.21, 17.64], [0.26, 1.56, 17.88], [3.55, 1.56, 17.88], [7.59, 3.66, 17.95], [3.84, 3.66, 17.95], [1.91, 9.89, 17.96], [4.19, 5.53, 18.12], [7.24, 5.53, 18.12], [1.91, 3.88, 18.28], [7.59, 10.02, 18.33], [3.84, 10.02, 18.33], [1.91, 6.9, 18.8], [5.72, 10.16, 18.91], [0.03, 7.04, 19.38], [3.78, 7.04, 19.38], [5.72, 0.83, 19.43], [3.43, 11.54, 19.59], [0.38, 11.54, 19.59], [5.72, 7.17, 19.75], [0.03, 1.06, 19.76], [3.78, 1.06, 19.76], [7.36, 3.15, 19.82], [4.08, 3.15, 19.82], [0.26, 8.85, 20.07], [3.55, 8.85, 20.07], [1.91, 1.44, 20.21], [1.92, 3.89, 20.95], [3.46, 6.02, 20.98], [0.36, 6.03, 20.97], [1.9, 10.3, 21.39], [5.72, 9.39, 21.39], [4.17, 1.23, 21.7], [7.26, 1.23, 21.7], [5.72, 3.29, 21.67], [5.72, 5.75, 22.52], [7.37, 10.82, 22.61], [4.06, 10.83, 22.62], [0.25, 3.99, 22.88], [3.61, 4.01, 22.93], [7.57, 6.27, 22.92], [3.87, 6.27, 22.93], [1.91, 0.2, 23.04], [4.14, 8.09, 23.07], [7.28, 8.08, 23.09], [1.91, 6.34, 23.18], [7.56, 0.23, 23.33], [3.87, 0.25, 23.34], [1.9, 9.43, 23.81], [5.72, 0.5, 23.82], [0.02, 9.63, 24.49], [3.77, 9.66, 24.45], [5.76, 3.53, 24.89], [3.49, 1.83, 24.66], [0.36, 1.81, 24.6], [5.7, 9.64, 24.61], [0.09, 3.69, 24.69], [3.81, 3.71, 24.75], [7.47, 5.7, 24.78], [3.98, 5.73, 24.8], [0.27, 11.44, 25.06], [3.52, 11.45, 25.05], [1.92, 3.99, 25.43], [1.9, 6.76, 25.71], [3.39, 8.7, 26.02], [0.38, 8.75, 26.06], [1.91, 0.56, 26.06], [0.31, 10.42, 43.73], [5.41, 10.42, 42.36], [6.71, 0.13, 40.44], [0.4, 10.42, 38.48], [1.65, 0.13, 37.13], [6.79, 0.13, 34.9], [0.42, 10.42, 33.56], [5.57, 10.42, 31.59], [6.84, 0.15, 29.7], [0.55, 10.19, 28.08], [0.31, 2.18, 43.73], [5.41, 2.19, 42.36], [6.71, 4.24, 40.44], [0.4, 2.18, 38.48], [1.65, 4.24, 37.13], [6.79, 4.24, 34.9], [0.42, 2.18, 33.56], [5.48, 2.16, 31.65], [6.64, 4.24, 29.73], [0.28, 2.28, 28.41], [4.12, 0.13, 43.73], [1.6, 0.13, 42.36], [2.9, 2.19, 40.44], [4.21, 0.13, 38.48], [5.46, 2.18, 37.13], [2.98, 2.18, 34.9], [4.24, 0.13, 33.56], [1.74, 0.08, 31.55], [2.93, 2.16, 29.58], [4.48, 0.09, 28.3], [0.31, 6.3, 43.73], [5.41, 6.31, 42.36], [6.71, 8.36, 40.44], [0.4, 6.3, 38.48], [1.65, 8.36, 37.13], [6.79, 8.36, 34.9], [0.42, 6.3, 33.56], [5.52, 6.36, 31.61], [7.03, 8.4, 29.8], [0.25, 6.29, 28.44], [4.12, 4.24, 43.73], [1.6, 4.25, 42.36], [2.9, 6.3, 40.44], [4.21, 4.24, 38.48], [5.46, 6.3, 37.13], [2.98, 6.3, 34.9], [4.24, 4.24, 33.56], [1.71, 4.26, 31.58], [3.0, 6.29, 29.41], [4.18, 4.16, 28.2], [4.12, 8.36, 43.73], [1.6, 8.37, 42.36], [2.9, 10.42, 40.44], [4.21, 8.36, 38.48], [5.46, 10.42, 37.13], [2.98, 10.42, 34.9], [4.24, 8.36, 33.56], [1.84, 8.35, 31.58], [3.16, 10.34, 29.5], [4.46, 8.38, 27.93]], "largest_force_eV_per_A": 0.057}, "notes_on_the_results": {"warnings": ["SrTa₂O₆'s bare levels, and so the dipole, are those of its partly filled plane, and may be far from a real surface's. So may the line-up, where the crystals hardly bond.", "SrSn₂As₂ has few states at its Fermi level, which its faces, strain or doping can therefore move, and it's calculated without spin–orbit coupling. On this k-mesh its slab shows a gap of 0.32 eV, within which that level is unsure, and the standard errors allow half of it."]}, "run_times": ["structure search with the learned potential PET-MAD and D3 (204 atoms): 535 s on 16 vCPUs (AMD EPYC).", "r²SCAN+rVV10 potentials and edges of a bulk crystal in our DFT code (36 atoms): 10 s on 16 vCPUs (AMD EPYC).", "HSE06 band edges of a bulk crystal in our DFT code (36 atoms): 20 s on 60 vCPUs (AMD EPYC).", "r²SCAN+rVV10 relaxation of a slab in our DFT code, 7 runs (60 to 204 atoms): 124 to 1,980 s each on 16 vCPUs (AMD EPYC, Intel Xeon).", "r²SCAN+rVV10 single point of a slab in our DFT code, 6 runs (144 to 204 atoms): 146 to 1,026 s each on 60 vCPUs (AMD EPYC, Intel Xeon).", "r²SCAN+rVV10 single point of a slab in our DFT code (60 atoms): 246 s on 16 vCPUs (Intel Xeon)."]}